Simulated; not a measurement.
{"formula": "CaGdAl3O7", "space_group": "P2_1", "property": "magnetic ground state among collinear orders", "method": {"name": "r²SCAN", "program": "dft", "known_error": "On compounds whose moments are Gd's in our tests, it told rightly whether a magnet has a net moment or is an antiferromagnet in 74 of 88, and gave a net moment to 14 of the 68 antiferromagnets. Its competing phases and elements may have used any of our builds. Put on one zero, their energies agreed within 0.13 meV per atom in nine of ten, but about one magnetic run in fifty ended in another state."}, "notes": ["The moments are spins alone, and a site's is that within a sphere whose radius is about 0.4 of its atom's shortest bond.", "The gap in r²SCAN is typically 20 to 30% too narrow, by our tests."], "caution": "Some of these results are doubtful; see the notes after them.", "values": {"magnetic_order": "ferromagnetic", "kind_of_order_is_decided_in_this_method": false, "net_moment_μB_per_formula_unit": 7.0, "magnetisation_T": 0.54, "site_moments_μB": {"Gd": 6.88}, "list_of_orders": [{"order": "spins opposed in all of the Gd–Gd pairs at 4.12 Å, all at 5.07 Å and all at 7.35 Å", "energy_meV_per_magnetic_atom": -0.1}, {"order": "spins opposed in all of the Gd–Gd pairs at 4.12 Å, all at 5.07 Å and none at 7.35 Å", "energy_meV_per_magnetic_atom": -0.1}, {"order": "spins opposed in all of the Gd–Gd pairs at 4.12 Å, none at 5.07 Å and all at 7.35 Å", "energy_meV_per_magnetic_atom": -0.1}, {"order": "spins opposed in all of the Gd–Gd pairs at 4.12 Å, none at 5.07 Å and none at 7.35 Å", "energy_meV_per_magnetic_atom": -0.1}, {"order": "parallel spins", "energy_meV_per_magnetic_atom": 0}]}, "structure": {"cell": {"a": 5.071, "b": 7.703, "c": 7.719, "beta": 89.57}, "sites": [["Ca", "2a", 0.0223, 0, 0.4199], ["Gd", "2a", 0.0056, 0.6815, 0.0943], ["Al", "2a", 0.4553, 0.4851, 0.8943], ["Al", "2a", 0.4626, 0.1971, 0.607], ["Al", "2a", 0.4981, 0.3401, 0.2416], ["O", "2a", 0.1971, 0.698, 0.3761], ["O", "2a", 0.2036, 0.9814, 0.0981], ["O", "2a", 0.2806, 0.4202, 0.0839], ["O", "2a", 0.3017, 0.007, 0.679], ["O", "2a", 0.3041, 0.6869, 0.8645], ["O", "2a", 0.3102, 0.3511, 0.741], ["O", "2a", 0.3222, 0.2354, 0.4053]], "relaxed_in": "r²SCAN", "starting_structure": "a guess, made by putting other elements into another crystal's structure, and relaxing or resizing it with learned potentials"}, "ground_state": {"method": "r²SCAN", "program": "dft", "energy_above_hull_meV_per_atom": 17}, "notes_on_the_results": {"notes": ["By their coarse meshes of k-points, the list's energies can be several meV off.", "The lowest orders that were compared lie within 1 meV per magnetic atom of each other, so in this method the crystal would order only below about 10 K, if at all, unless other pairs of spins couple more strongly.", "The magnetic order is undecided, since the lowest states are too close to rank with confidence. One of them has opposed spins and no net moment, and the values are for another.", "No state is clearly lower than this one, of those found from ten collinear starts. The list's distances and energies, per Gd, are from rougher runs with fewer k-points, on the structure relaxed from parallel spins. With the two compared states relaxed and with the full k-points, the lowest of them lies 0.1 meV per Gd below this state, which is too little to count. The gap depends on the order: in r²SCAN and on the same k-points, another state, with opposed spins and no net moment, has a gap that is 0.08 eV wider. The list leaves out further states, from 0.0 up."]}}